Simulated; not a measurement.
{"material": "amorphous Si₇₄La₂₆ oxide", "family": "silicate, aluminate and oxynitride glasses", "design": {"Al": 0, "Mg": 0, "Sr": 0, "La": 26, "Y": 0, "Sc": 0, "Ta": 0, "Ti": 0, "nitrogen": 0}, "nominal_atomic_percent": {"Si": 25.78, "La": 9.06, "O": 65.16}, "method": "One small cell of this glass, which a learned potential quenched from the melt. r²SCAN in the DFT code relaxed the atoms without spin, in a cell whose volume the potential had set, and HSE06 was run on the result. A gap lies between a cell's highest filled and lowest empty levels at Γ, so tail and defect states count. The formation energy is from the elements' crystals and O₂ and N₂ molecules, with no correction. The quench is many orders of magnitude faster than any real melt's, and the glass has no hydrogen or pores, so a deposited film may be denser or lighter. This composition may crystallise or unmix when it is really melted.", "check_against_measurements": "None of these values has been checked against measurements.", "atoms_in_the_cell": {"La": 8, "O": 54, "Si": 21}, "shows_crystalline_order": false, "formation_energy_ev_per_atom": -3.131, "r2scan_gap_ev": 4.129, "hse06_gap_ev": 5.333, "relaxation": {"converged": true, "steps": 6, "energy_change_ev": -0.165, "largest_force_left_ev_per_angstrom": 0.053}, "structure_from_the_learned_potential": {"cubic_cell_side_angstrom": 10.796, "positions_angstrom": {"La": [[7.923, 5.391, 4.692], [0.707, 2.01, 8.289], [10.208, 3.874, 2.235], [10.311, 6.036, 7.993], [2.414, 6.831, 0.532], [5.739, 4.931, 8.9], [2.39, 1.895, 4.969], [4.597, 7.83, 4.044]], "O": [[7.387, 0.518, 10.528], [3.006, 1.492, 7.454], [1.584, 3.799, 9.204], [2.776, 6.565, 4.466], [2.794, 4.015, 5.234], [3.726, 4.726, 10.422], [9.171, 8.843, 3.259], [7.183, 3.42, 9.697], [9.695, 0.173, 9.142], [2.35, 10.425, 5.3], [4.893, 0.506, 0.694], [5.389, 1.756, 6.394], [4.292, 6.592, 1.807], [6.09, 1.483, 2.736], [9.41, 2.242, 10.732], [5.598, 9.578, 9.745], [0.068, 1.887, 6.099], [9.703, 10.566, 0.908], [1.948, 6.947, 9.058], [0.075, 9.141, 5.275], [5.295, 4.006, 2.149], [4.403, 7.721, 8.391], [0.831, 9.571, 10.146], [8.283, 9.364, 5.697], [0.766, 10.231, 7.575], [5.257, 1.303, 9.01], [0.254, 8.317, 1.58], [1.525, 10.756, 1.5], [8.052, 1.948, 6.097], [2.245, 8.281, 6.785], [8.665, 7.402, 0.915], [1.108, 2.244, 2.785], [2.362, 2.326, 0.411], [3.464, 1.263, 2.666], [6.867, 8.575, 7.739], [6.503, 5.81, 0.544], [9.654, 3.716, 8.578], [7.872, 3.543, 2.351], [6.644, 4.146, 6.838], [7.835, 6.264, 9.248], [1.424, 4.794, 0.873], [6.379, 6.174, 3.184], [9.487, 3.349, 4.44], [9.077, 4.848, 0.15], [9.956, 8.265, 8.521], [4.714, 10.163, 7.335], [0.853, 5.604, 6.217], [9.47, 0.509, 4.382], [4.931, 9.834, 2.973], [3.357, 5.904, 6.966], [6.392, 3.314, 4.488], [8.646, 6.817, 6.434], [6.401, 7.445, 5.451], [9.742, 6.21, 2.969]], "Si": [[9.463, 9.686, 4.64], [4.524, 0.989, 7.57], [5.417, 9.011, 8.255], [1.384, 9.524, 6.179], [10.653, 9.624, 8.81], [8.033, 6.171, 0.03], [8.972, 0.662, 10.551], [2.925, 7.226, 7.809], [6.446, 3.046, 2.85], [4.894, 0.477, 2.308], [5.807, 0.322, 10.199], [7.579, 8.055, 6.369], [5.588, 5.606, 1.903], [2.092, 1.476, 1.779], [6.624, 2.757, 6.026], [0.36, 9.824, 0.893], [9.473, 1.94, 5.24], [9.623, 7.647, 2.244], [2.339, 3.894, 10.616], [8.746, 3.56, 9.886], [2.369, 5.512, 5.633]]}}, "structure_relaxed_by_dft": {"cubic_cell_side_angstrom": 10.796, "positions_angstrom": {"La": [[7.944, 5.416, 4.749], [0.706, 2.022, 8.282], [10.166, 3.856, 2.227], [10.388, 6.046, 8.026], [2.452, 6.754, 0.565], [5.77, 4.958, 8.847], [2.378, 1.9, 4.929], [4.661, 7.811, 4.023]], "O": [[7.395, 0.564, 10.521], [3.026, 1.518, 7.437], [1.564, 3.839, 9.148], [2.826, 6.589, 4.494], [2.734, 4.024, 5.272], [3.696, 4.715, 10.419], [9.147, 8.786, 3.318], [7.176, 3.435, 9.691], [9.683, 0.18, 9.13], [2.317, 10.423, 5.316], [4.897, 0.602, 0.653], [5.408, 1.757, 6.362], [4.318, 6.539, 1.819], [6.058, 1.437, 2.788], [9.429, 2.274, 10.673], [5.61, 9.621, 9.754], [0.089, 1.899, 6.09], [9.708, 10.632, 0.904], [1.946, 6.925, 9.09], [0.063, 9.091, 5.328], [5.304, 3.969, 2.193], [4.376, 7.764, 8.444], [0.809, 9.595, 10.147], [8.274, 9.35, 5.741], [0.764, 10.244, 7.591], [5.281, 1.32, 8.966], [0.217, 8.35, 1.583], [1.517, 10.753, 1.503], [8.085, 1.916, 6.114], [2.231, 8.285, 6.837], [8.633, 7.386, 0.954], [1.071, 2.25, 2.746], [2.285, 2.3, 0.341], [3.439, 1.302, 2.613], [6.846, 8.557, 7.763], [6.509, 5.748, 0.576], [9.637, 3.746, 8.532], [7.872, 3.439, 2.258], [6.689, 4.13, 6.817], [7.752, 6.3, 9.276], [1.391, 4.77, 0.833], [6.412, 6.151, 3.195], [9.494, 3.303, 4.413], [9.082, 4.877, 0.117], [9.943, 8.271, 8.545], [4.729, 10.17, 7.329], [0.885, 5.69, 6.249], [9.499, 0.465, 4.41], [4.832, 9.824, 2.868], [3.392, 5.93, 6.994], [6.487, 3.301, 4.476], [8.649, 6.804, 6.493], [6.425, 7.41, 5.481], [9.803, 6.197, 2.955]], "Si": [[9.467, 9.649, 4.691], [4.536, 1.001, 7.534], [5.403, 9.025, 8.271], [1.38, 9.519, 6.202], [10.644, 9.63, 8.802], [8.005, 6.174, 0.046], [8.979, 0.698, 10.526], [2.922, 7.229, 7.846], [6.467, 3.001, 2.847], [4.853, 0.486, 2.269], [5.821, 0.373, 10.173], [7.585, 8.035, 6.414], [5.607, 5.557, 1.932], [2.058, 1.49, 1.744], [6.669, 2.732, 6.018], [0.342, 9.845, 0.883], [9.491, 1.913, 5.243], [9.619, 7.634, 2.261], [2.307, 3.885, 10.566], [8.741, 3.595, 9.849], [2.391, 5.545, 5.656]]}}, "run_times": ["a learned potential's quench at 7 K/ps in LAMMPS, 4 melts to a run, 4 runs (399 atoms): 2,547 to 3,945 s each on 4 vCPUs (AMD EPYC, Intel Xeon).", "a learned potential's quench of 6 small cells in LAMMPS (83 atoms): 180 s on 4 vCPUs (AMD EPYC).", "r²SCAN relaxation, 6 runs (78 to 83 atoms): 51 to 216 s each on 16 vCPUs (Intel Xeon).", "r²SCAN single point, 6 runs (78 to 83 atoms): 8 to 17 s each on 16 vCPUs (Intel Xeon).", "HSE06 single point, 6 runs (78 to 83 atoms): 18 to 41 s each on 16 vCPUs (Intel Xeon)."]}